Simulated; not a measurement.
{"material": "Fm-3m Cu(110) on I23 Bi₁₂SiO₂₀(110)", "family": "metals on semiconductors and insulators", "design": {"substrate": "Bi12SiO20", "film": "Cu", "fit": 1}, "method": "One abrupt interface between two stoichiometric slabs in vacuum, at 0 K, with the film strained to the substrate. Indices are on the axes of each space group's standard setting. Each crystal was relaxed beforehand in r²SCAN+rVV10 in VASP. The learned potential PET-MAD ranked its faces and endings, and with D3 chose the arrangement, and but for magnetic metals and some other magnets set the film's thinning and inner displacements and each slab's far face, which DFT holds as they are. r²SCAN+rVV10 in our DFT code (PAW, 480 eV, dipole correction) relaxed up to 6 Å on each side of the interface, and the same atoms of each slab alone, for up to three pairs of endings. The values are those of the pair with the highest work of separation less the cost of its two cuts, which is the potential's less what the bare slabs gain in DFT. Band edges are those of the unstrained bulk crystals in HSE06, plus any spin–orbit shift, lined up by the atoms' potentials in each slab's middle, and followed to the interface along any field there. The spin–orbit shifts of Bi₁₂SiO₂₀ are HSE06's own, on that build. They're how far the whole zone's edges move, against the mean potential, when the coupling is turned on.", "check_against_measurements": {"summary": "The barriers were compared with published measurements on 249 pairs, whatever face was measured and with a pair's two barriers related by its measured gap, and were 0.45 eV off for electrons and 0.53 for holes (root mean square), with the largest misses on wide gaps. Their differences between two substrates under one metal beat predicting none, though for electrons only narrowly without the gaps of over 5 eV, but those between two metals on one substrate didn't: they were 0.44 eV off against 0.38, though 70% of those measured at 0.2 eV or more had the right sign. The works were compared with those of 62 pairs, mostly from liquid drops on ceramics or glass and then raised by 28% (the median by which the solid metals' calculated surface energies exceed their liquids' measured surface tensions), and were 0.76 J/m² too high on average, most of all on nitrides, SiC and diamond, and their differences were worse than predicting none (1.04 against 0.54 J/m²). The dipole is unchecked. Where two metals' barriers were calculated to differ by 0.65 eV or more, the measured difference was typically a third of that, so a ranking of metals is the calculation's, and may not hold in real contacts. The 25 electron barriers that were calculated at 0.6 eV or less, with 1.5 eV or more for holes, were 0.5 eV too low on average. About a fifth of the library was added after this comparison: most of its magnets, ordered alloys and semimetals, every crystal of over 24 atoms, and those with Pr, Nd or a noble gas. Eleven electron barriers with those metals, seven of them Cr's, were then 0.77 eV off, or 0.43 without Cr on BN, which was 2.2 eV too low. Three more were stopped unfinished.", "properties": {"electron barrier": {"bar": "missed, with an error in a change of substrate of 0.63 eV, against a bar of 0.40 and 1.31 for predicting no change", "least_change_taken_as_resolved": "0.65 eV"}, "hole barrier": {"bar": "missed, with an error in a change of substrate of 0.80 eV, against a bar of 0.40 and 1.71 for predicting no change", "least_change_taken_as_resolved": "0.8 eV"}}, "failed": {"a barrier's change between two metals on one substrate": "an error of 0.44 eV, against a bar of 0.40 and 0.38 for predicting no change", "work of separation": "an error in a change of 1.04 J/m², against a bar of 0.45 and 0.54 for predicting no change"}}, "known_limit": "Against measurements of liquid metals on crystals with a gap, this method's works of separation did worse than predicting no change. They are those of ideal, clean faces, and can be many times the measured ones, above all on diamond, SiC and nitrides.", "warnings": ["Only those faces of Bi₁₂SiO₂₀ that have small cells were tried, so it may have one of lower energy.", "Nothing tests how far the two crystals would react in time, or whether this interface could be grown. Other faces, endings or oxygen contents can give very different values."], "caution": "Some of these results are doubtful; see the notes after them.", "substrate": {"formula": "Bi12SiO20", "space_group": "I23", "lattice_lengths_A": [10.07, 10.07, 10.07], "face": "(110)", "cells_in_the_ending": 1, "outer_planes_before_relaxing": "Bi, O₄ at 0.9 Å, Bi₂ at 1.3 Å, O₂ at 1.9 Å (the cut goes through a plane of Bi₂, and leaves it partly filled, with Bi)", "on_the_relaxed_bare_face": "each element's outermost atom lies at a depth of 0.0 Å for Bi, 0.3 Å for O and 3.3 Å for Si", "hse06_gap_eV": 3.2, "r2scan_rvv10_gap_without_spin_orbit_coupling_eV": 2.82, "spin_orbit_coupling_included": true, "bare_ionisation_energy_eV": 6.2, "bare_electron_affinity_eV": 3.0}, "film": {"formula": "Cu", "space_group": "Fm-3m", "lattice_lengths_A": [3.569, 3.569, 3.569], "face": "(110)", "cells_in_the_ending": 1, "outer_planes_before_relaxing": "Cu, Cu at 1.3 Å, Cu at 2.5 Å", "note": "The lattice lengths are the unstrained crystal's, and the bare levels the strained film's.", "bare_work_function_eV": 4.52}, "fit": "8 cells of Cu(110) on 1 of Bi₁₂SiO₂₀(110), with [1-12] along [1-1-1], in 71.7 Å² and 179 atoms; the film is strained by −0.2% and −0.2% in the plane and +0.4% along its normal", "values": {"electron_barrier_eV": 0.98, "hole_barrier_eV": 2.22, "work_of_separation_J_per_m2": 1.08, "shortest_distance_across_A": 1.92, "interface_dipole_eV": 0.54}, "standard_errors": {}, "definitions": {"electron_barrier_eV": "The substrate's conduction edge less the Fermi level.", "hole_barrier_eV": "The Fermi level less the substrate's valence edge.", "work_of_separation_J_per_m2": "The energy to part the interface into two relaxed slabs, with the film still strained.", "shortest_distance_across_A": "The shortest distance between an atom of the substrate and one of the film.", "interface_dipole_eV": "How far joining raises the film's levels against the substrate's, from where a common vacuum level puts them."}, "search": ["the learned potential PET-MAD, with D3's dispersion, relaxed 32 placings, and has a work of separation of 1.26 J/m² for this one", "Bi₁₂SiO₂₀ ends, before relaxing and in one cell of its face, in Bi, O₄ at 0.9 Å, Bi₂ at 1.3 Å, O₂ at 1.9 Å (the cut goes through a plane of Bi₂, and leaves it partly filled, with Bi)"], "other_endings": [], "bonding": "shortest distance across 1.92 Å (Cu–O, the film's atom first); contacts within 1.17 times their covalent radii and 0.7 Å of both atoms' shortest: Cu–O 8.4 per nm² at 1.92–2.07 Å, Cu–Bi 5.6 per nm² at 2.59–2.73 Å", "structure": {"cell_A": [[8.721, 0.0, 0.0], [-2.907, 8.222, 0.0], [0.0, 0.0, 48.0]], "symbols": "Bi O O O O Bi Bi O O O Bi Bi Bi O Si O O O O O Bi Bi Bi O O O Bi Bi O O O O Bi Bi O O O O Bi Bi O O O Bi Bi Bi O Si O O O O O Bi Bi Bi O O O Bi Bi O O O O Bi Bi O O O O Bi Bi O O O Bi Bi Bi O Si O O O O O Bi Bi Bi O O O Bi Bi O O O O Bi Cu Cu Cu Cu Cu Cu Cu Cu Cu Cu Cu Cu Cu Cu Cu Cu Cu Cu Cu Cu Cu Cu Cu Cu Cu Cu Cu Cu Cu Cu Cu Cu Cu Cu Cu Cu Cu Cu Cu Cu Cu Cu Cu Cu Cu Cu Cu Cu Cu Cu Cu Cu Cu Cu Cu Cu Cu Cu Cu Cu Cu Cu Cu Cu Cu Cu Cu Cu Cu Cu Cu Cu Cu Cu Cu Cu Cu Cu Cu Cu", "substrate_atoms": 99, "positions_from_the_learned_potential_A": [[3.47, 3.19, 7.3], [1.59, 1.89, 7.59], [2.06, 4.57, 7.89], [1.92, 7.92, 7.98], [-1.05, 3.58, 8.11], [2.67, 0.12, 8.45], [6.58, 5.4, 8.49], [4.86, 4.26, 8.64], [3.65, 1.93, 9.09], [5.26, 7.29, 9.35], [0.71, 3.27, 9.1], [2.71, 6.47, 9.22], [5.87, 1.79, 9.58], [0.63, 5.91, 9.74], [5.8, 8.16, 10.61], [2.39, 8.22, 10.68], [6.92, 5.02, 10.58], [1.66, 0.06, 10.51], [8.1, 1.47, 10.62], [5.29, 2.65, 11.45], [-0.1, 6.06, 11.67], [5.06, 4.82, 11.74], [2.81, 2.0, 11.98], [5.4, 7.44, 12.03], [0.61, 4.08, 12.24], [2.28, 6.17, 12.49], [2.86, 8.16, 12.79], [-0.75, 2.69, 12.99], [3.64, 0.46, 13.14], [6.44, 4.75, 13.33], [3.53, 3.5, 13.38], [1.15, 1.62, 13.43], [-1.99, 7.75, 14.13], [2.15, 4.82, 14.23], [4.05, 5.73, 14.93], [7.94, 0.39, 14.99], [-0.58, 3.54, 15.04], [2.13, 7.7, 15.23], [5.69, 4.3, 15.37], [3.83, 1.31, 15.58], [2.13, 0.14, 15.9], [6.55, 6.06, 16.09], [2.36, 3.33, 16.4], [3.83, 7.39, 16.4], [-0.04, 2.27, 16.6], [-0.04, 6.02, 16.72], [6.55, 1.7, 16.88], [2.91, 4.11, 17.74], [-0.53, 4.11, 17.74], [4.05, 0.87, 17.74], [4.56, 4.11, 17.74], [2.36, 5.67, 17.74], [-0.58, 6.74, 18.6], [5.69, 1.96, 18.77], [2.15, 0.71, 18.88], [5.69, 6.07, 19.09], [2.36, 3.33, 19.09], [3.53, 8.19, 19.4], [-0.58, 2.05, 19.59], [-0.04, 4.04, 19.91], [2.15, 6.8, 20.11], [6.55, 4.57, 20.26], [3.53, 0.64, 20.45], [-2.28, 7.62, 20.5], [4.05, 5.73, 20.55], [3.83, 3.64, 21.25], [7.97, 0.71, 21.35], [1.15, 1.62, 22.05], [2.13, 4.5, 22.11], [2.33, 7.65, 22.16], [-0.78, 3.58, 22.35], [2.78, 0.19, 22.49], [6.73, 5.42, 22.7], [5.04, 4.23, 23.01], [3.62, 1.93, 23.32], [5.21, 7.45, 23.43], [0.96, 3.3, 23.49], [2.87, 6.39, 23.74], [5.71, 1.99, 23.91], [0.68, 5.85, 23.96], [5.8, 8.08, 24.81], [5.35, 0.02, 24.96], [6.85, 5.0, 24.96], [-1.28, 7.99, 24.79], [-0.47, 1.44, 24.94], [5.36, 2.64, 25.89], [-0.31, 6.17, 25.76], [5.23, 4.72, 26.58], [3.01, 1.68, 26.54], [5.22, 7.25, 26.09], [0.63, 3.92, 26.3], [2.56, 6.04, 26.49], [3.25, 7.95, 27.02], [-0.63, 2.39, 27.01], [4.09, 0.4, 27.89], [6.92, 4.42, 27.88], [3.33, 3.41, 27.74], [1.17, 1.35, 27.63], [1.58, 4.97, 28.1], [7.4, 1.25, 40.7], [6.67, 3.3, 39.56], [7.4, 1.25, 38.27], [6.67, 3.3, 37.03], [7.4, 1.25, 35.79], [6.68, 3.3, 34.53], [7.4, 1.25, 33.28], [6.74, 3.29, 32.01], [7.36, 1.27, 30.63], [6.59, 3.34, 29.54], [3.04, 1.25, 40.7], [2.31, 3.3, 39.56], [3.04, 1.25, 38.27], [2.31, 3.3, 37.03], [3.04, 1.25, 35.79], [2.31, 3.3, 34.53], [3.04, 1.24, 33.33], [2.3, 3.31, 32.02], [3.02, 1.19, 30.93], [2.59, 3.12, 29.62], [3.04, 7.41, 40.7], [5.22, 1.25, 39.56], [3.04, 7.42, 38.27], [5.22, 1.25, 37.03], [3.04, 7.41, 35.79], [5.23, 1.24, 34.53], [3.03, 7.41, 33.28], [5.26, 1.22, 32.02], [3.0, 7.44, 30.66], [5.05, 1.33, 29.53], [5.94, 5.36, 40.7], [5.22, 7.42, 39.56], [5.95, 5.36, 38.27], [5.22, 7.41, 37.03], [5.94, 5.36, 35.79], [5.22, 7.42, 34.53], [5.95, 5.36, 33.3], [5.17, 7.45, 32.02], [5.93, 5.38, 30.86], [5.24, 7.38, 29.57], [-1.32, 7.41, 40.7], [0.86, 1.25, 39.56], [-1.32, 7.42, 38.27], [0.86, 1.25, 37.03], [-1.32, 7.41, 35.79], [0.85, 1.25, 34.52], [-1.33, 7.42, 33.28], [0.8, 1.26, 31.98], [-1.35, 7.4, 30.81], [0.94, 1.18, 29.54], [1.58, 5.36, 40.7], [0.86, 7.42, 39.56], [1.59, 5.36, 38.27], [0.86, 7.41, 37.03], [1.58, 5.36, 35.79], [0.85, 7.41, 34.53], [1.57, 5.35, 33.32], [0.87, 7.38, 32.02], [1.57, 5.38, 30.8], [0.71, 7.46, 29.48], [4.49, 3.3, 40.7], [3.76, 5.36, 39.56], [4.49, 3.31, 38.27], [3.76, 5.36, 37.03], [4.49, 3.3, 35.79], [3.76, 5.36, 34.55], [4.5, 3.29, 33.33], [3.74, 5.37, 32.09], [4.57, 3.31, 30.91], [3.85, 5.38, 29.66], [0.13, 3.3, 40.7], [-0.6, 5.36, 39.56], [0.13, 3.31, 38.27], [-0.6, 5.36, 37.03], [0.13, 3.3, 35.79], [-0.6, 5.36, 34.52], [0.14, 3.31, 33.28], [-0.58, 5.34, 31.98], [0.16, 3.3, 30.67], [-0.85, 5.47, 29.39]], "relaxed_positions_A": [[3.47, 3.19, 7.3], [1.59, 1.89, 7.59], [2.06, 4.57, 7.89], [1.92, 7.92, 7.98], [-1.05, 3.58, 8.11], [2.67, 0.12, 8.45], [6.58, 5.4, 8.49], [4.86, 4.26, 8.64], [3.65, 1.93, 9.09], [5.26, 7.29, 9.35], [0.71, 3.27, 9.1], [2.71, 6.47, 9.22], [5.87, 1.79, 9.58], [0.63, 5.91, 9.74], [5.8, 8.16, 10.61], [2.39, 8.22, 10.68], [6.92, 5.02, 10.58], [1.66, 0.06, 10.51], [8.1, 1.47, 10.62], [5.29, 2.65, 11.45], [-0.1, 6.06, 11.67], [5.06, 4.82, 11.74], [2.81, 2.0, 11.98], [5.4, 7.44, 12.03], [0.61, 4.08, 12.24], [2.28, 6.17, 12.49], [2.86, 8.16, 12.79], [-0.75, 2.69, 12.99], [3.64, 0.46, 13.14], [6.44, 4.75, 13.33], [3.53, 3.5, 13.38], [1.15, 1.62, 13.43], [-1.99, 7.75, 14.13], [2.15, 4.82, 14.23], [4.05, 5.73, 14.93], [7.94, 0.39, 14.99], [-0.58, 3.54, 15.04], [2.13, 7.7, 15.23], [5.69, 4.3, 15.37], [3.83, 1.31, 15.58], [2.13, 0.14, 15.9], [6.55, 6.06, 16.09], [2.36, 3.33, 16.4], [3.83, 7.39, 16.4], [-0.04, 2.27, 16.6], [-0.04, 6.02, 16.72], [6.55, 1.7, 16.88], [2.91, 4.11, 17.74], [-0.53, 4.11, 17.74], [4.05, 0.87, 17.74], [4.56, 4.11, 17.74], [2.36, 5.67, 17.74], [-0.58, 6.74, 18.6], [5.69, 1.96, 18.77], [2.15, 0.71, 18.88], [5.69, 6.07, 19.09], [2.36, 3.33, 19.09], [3.53, 8.19, 19.4], [-0.58, 2.05, 19.59], [-0.04, 4.04, 19.91], [2.15, 6.8, 20.11], [6.55, 4.57, 20.26], [3.53, 0.64, 20.45], [-2.28, 7.62, 20.5], [4.05, 5.73, 20.55], [3.83, 3.64, 21.25], [7.97, 0.71, 21.35], [1.15, 1.62, 22.05], [2.13, 4.5, 22.11], [2.33, 7.65, 22.16], [-0.78, 3.58, 22.35], [2.78, 0.19, 22.49], [6.73, 5.42, 22.7], [5.04, 4.22, 22.99], [3.62, 1.95, 23.27], [5.2, 7.48, 23.39], [0.96, 3.3, 23.5], [2.85, 6.38, 23.74], [5.71, 1.98, 23.86], [0.69, 5.85, 23.93], [5.81, 8.1, 24.78], [5.33, 0.02, 24.92], [6.85, 4.99, 24.9], [-1.28, 8.01, 24.74], [-0.47, 1.47, 24.91], [5.37, 2.62, 25.83], [-0.31, 6.12, 25.74], [5.13, 4.66, 26.57], [3.05, 1.72, 26.61], [5.22, 7.27, 26.05], [0.6, 4.0, 26.25], [2.5, 6.06, 26.55], [3.24, 7.96, 26.95], [-0.59, 2.47, 26.96], [4.12, 0.45, 27.95], [6.8, 4.43, 27.9], [3.63, 3.3, 27.85], [1.19, 1.48, 27.7], [1.44, 5.21, 28.31], [7.36, 1.32, 40.77], [6.64, 3.38, 39.63], [7.36, 1.32, 38.33], [6.64, 3.38, 37.09], [7.36, 1.32, 35.85], [6.65, 3.37, 34.59], [7.36, 1.33, 33.33], [6.69, 3.37, 32.07], [7.33, 1.35, 30.69], [6.57, 3.42, 29.6], [3.0, 1.32, 40.77], [2.28, 3.38, 39.63], [3.0, 1.32, 38.33], [2.28, 3.38, 37.09], [3.0, 1.32, 35.85], [2.27, 3.38, 34.58], [3.0, 1.32, 33.37], [2.28, 3.39, 32.07], [2.99, 1.3, 30.94], [2.56, 3.25, 29.57], [3.0, 7.49, 40.77], [5.18, 1.32, 39.63], [3.0, 7.49, 38.33], [5.18, 1.32, 37.09], [3.0, 7.49, 35.85], [5.19, 1.31, 34.59], [2.99, 7.49, 33.32], [5.21, 1.31, 32.06], [2.97, 7.54, 30.73], [5.02, 1.41, 29.55], [5.91, 5.43, 40.77], [5.18, 7.49, 39.63], [5.91, 5.43, 38.33], [5.18, 7.49, 37.09], [5.91, 5.43, 35.85], [5.17, 7.49, 34.58], [5.92, 5.44, 33.36], [5.14, 7.53, 32.08], [5.87, 5.46, 30.91], [5.21, 7.46, 29.62], [-1.36, 7.49, 40.77], [0.82, 1.32, 39.63], [-1.36, 7.49, 38.33], [0.82, 1.32, 37.09], [-1.36, 7.49, 35.85], [0.81, 1.33, 34.57], [-1.37, 7.49, 33.35], [0.78, 1.34, 32.05], [-1.39, 7.49, 30.86], [0.9, 1.28, 29.58], [1.55, 5.43, 40.77], [0.82, 7.49, 39.63], [1.55, 5.43, 38.33], [0.82, 7.49, 37.09], [1.55, 5.43, 35.85], [0.82, 7.49, 34.59], [1.53, 5.44, 33.38], [0.82, 7.49, 32.08], [1.56, 5.47, 30.94], [0.67, 7.54, 29.53], [4.45, 3.38, 40.77], [3.73, 5.43, 39.63], [4.46, 3.38, 38.33], [3.73, 5.43, 37.09], [4.46, 3.38, 35.85], [3.73, 5.43, 34.61], [4.48, 3.36, 33.38], [3.72, 5.43, 32.16], [4.52, 3.39, 30.94], [3.78, 5.48, 29.71], [0.09, 3.38, 40.77], [-0.63, 5.43, 39.63], [0.1, 3.38, 38.33], [-0.63, 5.43, 37.09], [0.09, 3.38, 35.85], [-0.63, 5.43, 34.58], [0.11, 3.39, 33.32], [-0.63, 5.43, 32.02], [0.14, 3.4, 30.72], [-1.04, 5.64, 29.32]], "largest_force_eV_per_A": 0.043}, "notes_on_the_results": {"warnings": ["Bi₁₂SiO₂₀'s bare levels, and so the dipole, are those of its partly filled plane, and may be far from a real surface's. So may the line-up, where the crystals hardly bond.", "The comparison with measurements had no search of the whole zone, and took every spin–orbit shift from r²SCAN, so it doesn't test how the edges of Bi₁₂SiO₂₀ are found here."]}, "run_times": ["structure search with the learned potential PET-MAD and D3 (179 atoms): 494 s on 16 vCPUs (Intel Xeon).", "r²SCAN+rVV10 potentials and edges of a bulk crystal in our DFT code (33 atoms): 11 s on 16 vCPUs (AMD EPYC).", "HSE06 band edges of a bulk crystal in our DFT code (33 atoms): 18 s on 60 vCPUs (AMD EPYC).", "r²SCAN+rVV10 relaxation of a slab in our DFT code, 3 runs (80 to 179 atoms): 59 to 1,065 s each on 16 vCPUs (AMD EPYC).", "r²SCAN+rVV10 single point of a slab in our DFT code (179 atoms): 427 s on 60 vCPUs (AMD EPYC).", "r²SCAN+rVV10 single point of a slab in our DFT code, 2 runs (80 to 99 atoms): 115 to 136 s each on 16 vCPUs (AMD EPYC).", "HSE06 band edges of Bi₁₂SiO₂₀, at listed points and over the zone, in our DFT code (33 atoms): 38 s on 16 vCPUs (AMD EPYC).", "HSE06 band edges of Bi₁₂SiO₂₀ over the zone, without and with spin–orbit coupling, each started from r²SCAN, in our DFT code (33 atoms): 369 s on 16 vCPUs (Intel Xeon)."]}